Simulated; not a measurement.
{"series": "Adsorption of SiCl4 on H-ended Ge", "what_changes": "the face", "about": "These values are gathered from the members' own records, and the series may have further members that aren't given here. A pair of members is compared in the methods that have both. The methods disagree on it if two put it in opposite orders, each by more than any stated margin, and it's otherwise too close to tell if one is within that margin. Signs are counted likewise. A percentage is null where the mean size is within the margin. Agreement between methods doesn't show that they're right.", "quantities": [{"quantity": "adsorption energy, in eV", "methods_and_checks": ["Plane-wave PAW DFT, with one adsorbate in a periodic slab's cell. A learned potential proposed the poses, r²SCAN+rVV10 relaxed the best, and the other functionals took its lowest structure, which they relaxed again on metals and left as it was elsewhere, so another form may be lower in them. Each value is for the lowest structure found in which the adsorbate stays whole, counted from the clean slab and the free adsorbate, and is negative for binding. A member that reacted in every start, or in effect in its lowest structure, is missing. Reactions weren't searched for and no barrier was calculated, so a member with no remark on a lower product may be only metastable too. Members can also differ in their cell, as each one's coverage shows, and unlike surfaces in their slab's thickness and in how fully they're ended."], "members": [{"member": "Ge(100)-(2×1), with one H on each dimer atom", "note": "0.8 per nm²; no bond to the surface; its class is unchecked against measurements", "r²SCAN+rVV10": -0.34, "rev-vdW-DF2": -0.29, "RPBE-D3": -0.32, "HSE06-D3": -0.5, "ωB97M-V": -0.44}, {"member": "Ge(110), with one H on each top Ge atom", "note": "0.7 per nm²; no bond to the surface; its class is unchecked against measurements", "r²SCAN+rVV10": -0.3, "rev-vdW-DF2": -0.28, "RPBE-D3": -0.31, "HSE06-D3": -0.43, "ωB97M-V": -0.36}, {"member": "Ge(111), with one H on each top Ge atom", "note": "0.8 per nm²; no bond to the surface; its class is unchecked against measurements", "r²SCAN+rVV10": -0.27, "rev-vdW-DF2": -0.26, "RPBE-D3": -0.29, "HSE06-D3": -0.43, "ωB97M-V": -0.34}], "agreement": {"margin": 0.05, "all methods": {"on_each_member's_sign": {"agree": 3, "disagree": 0}, "on_each_pair's_order": {"agree": 0, "disagree": 0, "too_close_to_tell": 3}}, "rev-vdW-DF2 against r²SCAN+rVV10": {"on_each_member's_sign": {"agree": 3, "disagree": 0}, "on_each_pair's_order": {"agree": 0, "disagree": 0, "too_close_to_tell": 3}, "mean_difference": 0.0267, "mean_absolute_difference_as_percent_of_the_mean_size": 8.8, "mean_absolute_difference_in_changes_between_members_as_percent_of_their_mean_size": null}, "RPBE-D3 against r²SCAN+rVV10": {"on_each_member's_sign": {"agree": 3, "disagree": 0}, "on_each_pair's_order": {"agree": 0, "disagree": 0, "too_close_to_tell": 3}, "mean_difference": -0.00333, "mean_absolute_difference_as_percent_of_the_mean_size": 5.5, "mean_absolute_difference_in_changes_between_members_as_percent_of_their_mean_size": null}, "HSE06-D3 against r²SCAN+rVV10": {"on_each_member's_sign": {"agree": 3, "disagree": 0}, "on_each_pair's_order": {"agree": 1, "disagree": 0, "too_close_to_tell": 2}, "mean_difference": -0.15, "mean_absolute_difference_as_percent_of_the_mean_size": 49.5, "mean_absolute_difference_in_changes_between_members_as_percent_of_their_mean_size": null}, "ωB97M-V against r²SCAN+rVV10": {"on_each_member's_sign": {"agree": 3, "disagree": 0}, "on_each_pair's_order": {"agree": 1, "disagree": 0, "too_close_to_tell": 2}, "mean_difference": -0.0767, "mean_absolute_difference_as_percent_of_the_mean_size": 25.3, "mean_absolute_difference_in_changes_between_members_as_percent_of_their_mean_size": null}}}]}